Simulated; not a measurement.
{"series": "Core-level shifts of Si in zinc-blende BAs", "what_changes": "its site, its partner and the charge", "about": "These values are gathered from the members' own records, and the series may have further members that aren't given here. A pair of members is compared in the methods that have both. The methods disagree on it if two put it in opposite orders, each by more than any stated margin, and it's otherwise too close to tell if one is within that margin. Signs are counted likewise. A percentage is null where the mean size is within the margin. Agreement between methods doesn't show that they're right.", "quantities": [{"quantity": "its Si 2p shift, against the line of Si_B(+1) in the same crystal, in eV", "methods_and_checks": ["Each is a ΔSCF shift in VASP, with a whole core hole, on r²SCAN's structure in a cell of 216 sites, and is positive for a higher binding energy. A small v is a vacancy. This method missed its lab check: r²SCAN's shifts of hosts' atoms were a mean 56% off those measured for the same bonds at surfaces, at interfaces and in films, mostly too large at charged defects and too small at neutral ones, and its shifts of guests were 89% off. That of Si–H in silicon had the wrong sign, and no metal's line was checked. In our tests on a few gas molecules, the frozen core of this PAW file for Si made Si 2p shifts about 10% larger than all-electron ΔSCF's in PySCF with bonds to F or Cl, and about 20% with bonds to O. With one k-point, atoms that should be alike beside a deep defect in silicon can differ in their places and shifts, and the most shifted of them is the one given. This host has shown the same error."], "members": [{"member": "As_B–Si_B(-1)", "note": "The Si has 5 As at 2.27 to 2.52 Å. With the hole the far atoms feel only part of the charge that they do of a hole in the perfect crystal (73% in r²SCAN, 74% in HSE06 and 72% in PBEsol). So some charge may have fallen towards that hole, or another final state may lie close by, and this shift is less sure.", "r²SCAN": -1.47, "HSE06": -1.48, "PBEsol": -1.38}, {"member": "Be_B–Si_B(0)", "note": "The Si has 4 As at 2.26 to 2.29 Å.", "r²SCAN": -0.43, "HSE06": -0.43, "PBEsol": -0.42}, {"member": "C_As–Si_B(0)", "note": "The Si has 1 C at 1.89 Å and 3 As at 2.33 Å.", "r²SCAN": -0.25, "HSE06": -0.25, "PBEsol": -0.25}, {"member": "Si_As(-1)", "note": "The Si has 4 B at 2.03 Å.", "r²SCAN": -2.63, "HSE06": -2.69, "PBEsol": -2.5}, {"member": "Si_As–H_i(0)", "note": "The Si has 1 H at 1.58 Å and 3 B at 1.98 to 2.00 Å.", "r²SCAN": -0.99, "HSE06": -0.95, "PBEsol": -0.96}, {"member": "Si_As–Si_B(0), its first Si", "note": "The Si has 3 B at 2.01 Å and 1 Si at 2.24 Å.", "r²SCAN": -2.01, "HSE06": -2.04, "PBEsol": -1.88}, {"member": "Si_As–Si_B(0), its second Si", "note": "The Si has 1 Si at 2.24 Å and 3 As at 2.28 Å.", "r²SCAN": -0.98, "HSE06": -0.99, "PBEsol": -0.92}, {"member": "Si_B–H_i(0)", "note": "The Si has 1 H at 1.52 Å and 4 As at 2.27 to 2.43 Å.", "r²SCAN": -1.04, "HSE06": -1.04, "PBEsol": -1.0}, {"member": "Si_B–Si_B(0)", "note": "The Si has 4 As at 2.28 to 2.49 Å and 1 Si at 2.53 Å.", "r²SCAN": -1.09, "HSE06": -1.1, "PBEsol": -1.01}, {"member": "Si_B–v_B(-2)", "note": "The Si has 4 As at 2.26 to 2.30 Å.", "r²SCAN": -1.39, "HSE06": -1.4, "PBEsol": -1.35}], "agreement": {"margin": 0.1, "all methods": {"on_each_member's_sign": {"agree": 10, "disagree": 0}, "on_each_pair's_order": {"agree": 38, "disagree": 0, "too_close_to_tell": 7}}, "HSE06 against r²SCAN": {"on_each_member's_sign": {"agree": 10, "disagree": 0}, "on_each_pair's_order": {"agree": 39, "disagree": 0, "too_close_to_tell": 6}, "mean_difference": -0.009, "mean_absolute_difference_as_percent_of_the_mean_size": 1.4, "mean_absolute_difference_in_changes_between_members_as_percent_of_their_mean_size": 3.3}, "PBEsol against r²SCAN": {"on_each_member's_sign": {"agree": 10, "disagree": 0}, "on_each_pair's_order": {"agree": 38, "disagree": 0, "too_close_to_tell": 7}, "mean_difference": 0.061, "mean_absolute_difference_as_percent_of_the_mean_size": 5.0, "mean_absolute_difference_in_changes_between_members_as_percent_of_their_mean_size": 6.8}}}]}